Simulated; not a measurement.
{"reaction": "Rh(acac)(CO) + HF → RhH(acac)F(CO)", "what": "Oxidative addition in the gas: the metal inserts into the F–H bond of HF.", "abbreviations": {"acac": "acetylacetonate, C5H7O2"}, "about": "One reaction of two uncharged molecules in the gas. The first is a precursor for atomic layer or chemical vapour deposition, a fragment of one or the product of its earlier exchanges, and the other a co-reactant, etchant, by-product or radical that it may meet. Such reactions run where doses overlap, and are only analogues of those on a surface. The reaction was listed by rule, so the same pair may react faster in another way, and its molecules may never have been made. Each is taken as a monomer, though some, such as BH3 and many of Al's, dimerise. Formulas show which atoms are joined, and no multiple bonds.", "method": {"program": "PySCF 2.15.1, in Gaussian basis sets with density fitting. Elements beyond Kr have scalar-relativistic core potentials, and lighter ones no relativity.", "search": "The learned potential OrbMol-v2 searched each molecule's shapes, conformers and spins. It sought the path from random guesses with the bonds half made, and by drawing the free molecules together, and followed each saddle down on both sides. Isomers of one complex are taken to interconvert freely.", "structures": "The lowest few forms of each molecule and the lowest path's saddles were relaxed in ωB97X-D3(BJ), in def2-TZVP with def2-SVP on C and H. So were that path's intermediates, and the reactants' complex and the deepest one where the potential binds them by over 34 kJ/mol, in one whole spin. That functional also gave the harmonic vibrations (by finite differences), the dipoles, the Mayer bond orders and the Hirshfeld charges, whose free atoms are spherical, spin-restricted Hartree–Fock ones.", "energies": "Single points on those structures in def2-TZVPD, with no counterpoise correction. ωB97M-V is the main method, and each molecule has the spin that is lowest in it. Open shells are unrestricted, and so is a singlet saddle, pair's complex or molecule with a partly filled d shell, where ωB97X-D3(BJ) finds that lower. Those states were tested for stability only in that functional, from which the others start. The d⁰ molecules of Cr, Ru and Os were tested too, unless a doubt says otherwise, but are taken as open shells only where all four functionals prefer that by 8 kJ/mol or more, since exact exchange favours it. Other singlet molecules are restricted and untested. r²SCAN has no exact exchange, and usually puts barriers too low. Spin–orbit coupling is left out, but for the levels of free O, OH and halogen atoms, which are from separate first-order PBE0 runs in our DFT code.", "thermal_terms": "Ideal gases at 1 bar, of rigid rotors with unscaled harmonic vibrations, each in one conformer. The entropy of modes under about 100 cm⁻¹ is damped by Grimme's formula. All the methods share these terms.", "rates": "Transition-state theory from the free reactants over each saddle, with Eckart's tunnelling. That is in series with their meeting, as hard spheres 5 Å across, and with the products' parting, by detailed balance with such a meeting (or for a single product, with its falling apart at kT/h). They're forward rates, in the limit of high pressure, with any complex in a steady state. An error of 10 kJ/mol changes one eightfold at 300 °C. The shared entropies' error can be tenfold too, and isn't in the spread."}, "known_errors": ["Against measurements on small molecules, ωB97M-V missed three of our five marks. Its reaction enthalpies are off by 7 kJ/mol on average (8%) in 27 cases with no transition metal, which passed, and by 20 (24%) in 14 with one, which missed. Its 16 rates of abstraction are off threefold on average, which passed. Its 12 other rates are off twentyfold, and their changes between like cases by 106%, which missed. The worst are its only two of transition metals: Ti(NMe2)4 with NH3 is ten million times too slow, for no known reason, and Fe(CO)4 with H2, which changes spin, 20,000 times too fast. Its 20 activation energies are off by 7 kJ/mol (42%), which missed. In that order CCSD(T), which lacks that Ti case, is off by 6%, 16%, elevenfold, eightfold and 21%. Four more cases have no calculated rate. Nearly all the rates are of silanes and germanes, and none is of Mo, W, Ru, Rh or Ir, nor of an exchange between centres, a silylation, an addition to an oxo or a transfer of O.", "In 47 random cases with a rate, most of them small, a separate search from other random starts gave one over ten times higher in 1 (2%), by 300,000 times, and over ten times lower in 2.", "DFT refines only the potential's lowest saddle for a stage, unless that fails. "], "molecules": {"Rh(acac)(CO)": {"spin": "singlet", "other_spins_over_it_kJ_mol": {"triplet": {"ωB97M-V": 34.5, "PW6B95-D3(BJ)": 41.9, "PBE0-D3(BJ)": 36.0, "r²SCAN-D4": 41.9}}, "charges_e": ["Rh +0.26"], "dipole_D": 2.96, "symmetry_number": 1}, "HF": {"spin": "singlet", "reacting_bonds": ["F–H 0.93 Å, order 0.97"], "charges_e": ["F -0.22"], "dipole_D": 1.9, "symmetry_number": 1}, "RhH(acac)F(CO)": {"spin": "singlet", "reacting_bonds": ["Rh–F 1.93 Å, order 0.75", "Rh–H 1.49 Å, order 0.99"], "charges_e": ["Rh +0.47"], "dipole_D": 5.6, "symmetry_number": 1}}, "the_parted_bond_in_the_product": "F–H 2.54 Å, order 0.00", "reaction_enthalpy_at_298_K_kJ_mol": {"ωB97M-V": -47.1, "PW6B95-D3(BJ)": -39.5, "PBE0-D3(BJ)": -43.6, "r²SCAN-D4": -77.8, "range": "38.3 kJ/mol, 74% of their mean size", "signs": "agree"}, "of_which_zero_point_kJ_mol": 4.4, "reaction_entropy_at_298_K_J_mol_K": -140.5, "ωB97M-V_reaction_free_energy_at_1_bar_kJ_mol": {"100 °C": 5.5, "200 °C": 19.7, "300 °C": 33.9, "400 °C": 48.0}, "paths": [{"whole_spin": "singlet", "tries": 264, "path": "The lowest found. A lower one may exist.", "stages": [{"saddle_between": "the reactants' complex and the product, by descents on the potential, whose saddle is like this one", "imaginary_mode_cm-1": "1091i", "enthalpy_over_the_free_reactants_at_298_K_kJ_mol": {"ωB97M-V": 16.9, "PW6B95-D3(BJ)": 19.5, "PBE0-D3(BJ)": 13.6, "r²SCAN-D4": -19.8, "range": "39.3 kJ/mol, 225% of their mean size", "signs": "differ"}, "of_which_zero_point_kJ_mol": -1.3, "entropy_at_298_K_J_mol_K": -141.1, "parting": ["F–H 1.37 Å, order 0.32"], "forming": ["Rh–F 2.03 Å, order 0.47", "Rh–H 1.55 Å, order 0.69"], "charge_on_the_first_reactants_atoms_e": 0.21, "structure_Å": "Rh 0.00 0.00 0.00; C -3.58 -2.37 0.18; H -3.11 -3.34 0.42; H -3.96 -1.95 1.12; H -4.41 -2.53 -0.51; C -2.52 -1.45 -0.38; O -1.53 -1.24 0.39; C -2.69 -0.90 -1.67; H -3.59 -1.18 -2.22; C -1.77 -0.07 -2.31; C -2.05 0.40 -3.72; H -2.08 1.50 -3.73; H -3.00 0.01 -4.11; H -1.22 0.09 -4.37; O -0.66 0.37 -1.84; C 1.46 1.13 -0.31; O 2.34 1.83 -0.50; F 0.52 -0.21 1.95; H -0.21 0.77 1.33"}], "lowest_complexes_found": [{"what": "the reactants' complex", "enthalpy_over_the_free_reactants_at_298_K_kJ_mol": {"ωB97M-V": -61.3, "PW6B95-D3(BJ)": -57.3, "PBE0-D3(BJ)": -56.5, "r²SCAN-D4": -66.3, "range": "9.8 kJ/mol, 16% of their mean size", "signs": "agree"}, "entropy_at_298_K_J_mol_K": -137.2, "parting": ["F–H 0.96 Å, order 0.88"], "forming": ["Rh–F 2.25 Å, order 0.26", "Rh–H 2.34 Å, order 0.00"], "charge_on_the_first_reactants_atoms_e": -0.06}]}], "rates": {"°C": [100, 200, 300, 400], "log10_rate_constant_cm3_per_molecule_and_s": {"ωB97M-V": [-15.8, -15.3, -14.9, -14.6], "PW6B95-D3(BJ)": [-16.2, -15.6, -15.1, -14.8], "PBE0-D3(BJ)": [-15.4, -14.9, -14.6, -14.3], "r²SCAN-D4": [-11.0, -11.4, -11.7, -11.8], "range": [5.2, 4.2, 3.4, 3.0]}, "ωB97M-V_log10_chance_per_collision": [-6.5, -6.0, -5.7, -5.4], "ωB97M-V_limited_at_300_°C_by": "a saddle", "ωB97M-V_tunnelling_factor_at_the_highest_saddle": [2.2, 1.6, 1.4, 1.3]}, "doubts": ["A single product has to lose its energy in collisions, so at a reactor's low pressure the rate can be far lower, or the product may fall apart in another way.", "Some of these results are doubtful; see the notes after them."], "notes_on_the_results": {"doubts": ["In ωB97X-D3(BJ) RhH(acac)F(CO) has a singlet form at least 17 kJ/mol lower, in which a new F–H bond has formed, so it may not last."]}, "run_times": ["search over shapes, conformers and spins, with the learned potential OrbMol-v2, 3 runs (2 to 19 atoms): 12 to 94 s each on 4 vCPUs (AMD EPYC, Intel Xeon).", "ωB97X-D3(BJ) relaxations and vibrations, and single points in four functionals, in PySCF, 2 runs (17 to 19 atoms): 3,216 to 3,387 s each on 8 vCPUs (AMD EPYC).", "ωB97X-D3(BJ) relaxations and vibrations, and single points in four functionals, in PySCF (2 atoms): 10 s on 4 vCPUs (AMD EPYC).", "search for a reaction's path, with the learned potential OrbMol-v2, 2 runs (19 atoms): 586 to 1,101 s each on 16 vCPUs (AMD EPYC).", "ωB97X-D3(BJ) saddle search and vibrations, and single points in four functionals, in PySCF (19 atoms): 1,927 s on 8 vCPUs (AMD EPYC).", "ωB97X-D3(BJ) relaxation of a complex, its vibrations, and single points in four functionals, in PySCF (19 atoms): 2,453 s on 8 vCPUs (AMD EPYC)."]}